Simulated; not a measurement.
{"material": "Pnma GdAlO₃(100) on P4₂/nmc ZrO₂(100)", "family": "junctions of semiconductors and insulators", "design": {"substrate": "ZrO2 P4_2/nmc", "film": "GdAlO3", "fit": 1}, "method": "One abrupt interface between two stoichiometric slabs in vacuum, at 0 K, with the film strained to the substrate. Indices are on the axes of each space group's standard setting. Each crystal was relaxed beforehand in r²SCAN+rVV10 in VASP. The learned potential PET-MAD ranked its faces and endings, and with D3 chose the arrangement, and but for magnetic metals and some other magnets set the film's thinning and inner displacements and each slab's far face, which DFT holds as they are. r²SCAN+rVV10 in our DFT code (PAW, 480 eV, dipole correction) relaxed up to 6 Å on each side of the interface, and the same atoms of each slab alone, for up to three pairs of endings. The values are those of the pair with the highest work of separation less the cost of its two cuts, which is the potential's less what the bare slabs gain in DFT. Band edges are those of the unstrained bulk crystals in HSE06, plus any spin–orbit shift from r²SCAN in VASP, lined up by the atoms' potentials in each slab's middle, and followed to the interface along any field there.", "check_against_measurements": {"summary": "The valence offsets were compared with published measurements on 103 pairs, whatever face was measured, and the conduction offsets on 40, many of them derived from measured gaps. They were 0.91 and 0.93 eV off (root mean square). Half of the valence offsets were within 0.38 eV, but 19 missed by over 1 eV, and the worst by 3.9 eV. Sorted afterwards, those with a face that is said to be made neutral by a partly filled plane, or with a warning of a field, did no better than predicting no change, and those with a gap of over 6 eV were about 1.2 eV off. The work and the dipole are unchecked. About a fifth of the library was added after this comparison: most of its magnets, ordered alloys and semimetals, every crystal of over 24 atoms, and those with Pr, Nd or a noble gas.", "properties": {"valence offset": {"bar": "missed, with a mean error in a change of 0.92 eV, against a bar of 0.35 and 1.76 for predicting no change", "least_change_taken_as_resolved": "0.95 eV"}, "conduction offset": {"bar": "missed, with a mean error in a change of 0.70 eV, against a bar of 0.35 and 1.42 for predicting no change", "least_change_taken_as_resolved": "0.95 eV"}}}, "known_limit": "Where our DFT code holds a lanthanide's 4f shell in the core, it uses pslibrary's PAW files with an added f projector. That projector was set by agreement with VASP, so a repeat in VASP isn't wholly independent.", "warnings": ["The 4f electrons of Gd are held in the core, as for a trivalent atom, by pslibrary's PAW files with an added f projector that was set by agreement with VASP.", "Nothing tests how far the two crystals would react in time, or whether this interface could be grown. Other faces, endings or oxygen contents can give very different values."], "substrate": {"formula": "ZrO2", "space_group": "P4_2/nmc", "lattice_lengths_A": [3.596, 3.596, 5.201], "face": "(100)", "cells_in_the_ending": 1, "outer_planes_before_relaxing": "ZrO₂, ZrO₂ at 1.8 Å", "on_the_relaxed_bare_face": "each element's outermost atom lies at a depth of 0.0 Å for O and 0.3 Å for Zr", "hse06_gap_eV": 5.69, "r2scan_rvv10_gap_without_spin_orbit_coupling_eV": 4.58, "spin_orbit_coupling_included": true, "bare_ionisation_energy_eV": 7.11, "bare_electron_affinity_eV": 1.42}, "film": {"formula": "GdAlO3", "space_group": "Pnma", "lattice_lengths_A": [5.278, 7.403, 5.214], "face": "(100)", "cells_in_the_ending": 1, "outer_planes_before_relaxing": "O₂, GdAl₂O₂ at 1.1 Å, Gd at 1.3 Å, O₂ at 2.3 Å", "on_the_relaxed_bare_face": "each element's outermost atom lies at a depth of 0.0 Å for O, 0.7 Å for Gd and 1.0 Å for Al", "note": "The lattice lengths are the unstrained crystal's, and the bare levels the strained film's.", "hse06_gap_eV": 6.84, "r2scan_rvv10_gap_without_spin_orbit_coupling_eV": 5.81, "spin_orbit_coupling_included": true, "bare_ionisation_energy_eV": 7.83, "bare_electron_affinity_eV": 0.99}, "fit": "1 cell of GdAlO₃(100) on 2 of ZrO₂(100), with [001] along [001], in 37.4 Å² and 136 atoms; the film is strained by −0.2% and −2.9% in the plane and +1.7% along its normal", "values": {"valence_offset_eV": -0.93, "conduction_offset_eV": 0.21, "work_of_separation_J_per_m2": 2.2, "shortest_distance_across_A": 2.14, "interface_dipole_eV": -0.22, "alignment": "straddling (type I), with the lower conduction edge in ZrO₂ and the higher valence edge in ZrO₂"}, "standard_errors": {}, "definitions": {"valence_offset_eV": "The film's valence edge less the substrate's.", "conduction_offset_eV": "The film's conduction edge less the substrate's.", "work_of_separation_J_per_m2": "The energy to part the interface into two relaxed slabs, with the film still strained.", "shortest_distance_across_A": "The shortest distance between an atom of the substrate and one of the film.", "interface_dipole_eV": "How far joining raises the film's levels against the substrate's, from where a common vacuum level puts them."}, "search": ["the learned potential PET-MAD, with D3's dispersion, relaxed 32 placings, and has a work of separation of 2.24 J/m² for this one", "ZrO₂ ends, before relaxing and in one cell of its face, in ZrO₂, ZrO₂ at 1.8 Å", "GdAlO₃ ends, before relaxing and in one cell of its face, in O₂, GdAl₂O₂ at 1.1 Å, Gd at 1.3 Å, O₂ at 2.3 Å", "the potential has no spin, and was given Y in place of Gd"], "other_endings": [], "bonding": "shortest distance across 2.14 Å (O–Zr, the film's atom first); contacts within 1.17 times their covalent radii and 0.7 Å of both atoms' shortest: O–Zr 5.3 per nm² at 2.14 Å, Gd–O 5.3 per nm² at 2.19–3.05 Å", "structure": {"cell_A": [[0.0, 5.201, 0.0], [-7.192, 0.0, 0.0], [0.0, 0.0, 51.2]], "symbols": "Zr O O Zr O O Zr O O Zr O O Zr O O Zr O O Zr O O Zr O O Zr O O Zr O O Zr O O Zr O O Zr O O Zr O O Zr O O Zr O O Zr O O Zr O O Zr O O Zr O O Zr O O Zr O O O O Gd O Al Al O Gd O O O O Gd O Al Al O Gd O O O O Gd O Al Al O Gd O O O O Gd O Al Al O Gd O O O O Gd O Al Al O Gd O O O O Gd O Al Al O Gd O O O O Gd O Al Al O Gd O O", "substrate_atoms": 66, "positions_from_the_learned_potential_A": [[-3.6, 2.11, 6.96], [-1.8, 0.98, 6.62], [-1.8, 3.43, 6.68], [-1.8, 4.76, 8.23], [-3.59, 0.75, 8.48], [-3.6, 3.39, 8.51], [-3.59, 2.55, 10.45], [-1.8, 1.6, 10.44], [-1.8, 4.19, 10.29], [-1.8, 0.0, 12.13], [-3.6, 1.04, 12.13], [-3.6, 3.64, 12.13], [-3.6, 2.6, 13.93], [-1.8, 1.56, 13.93], [-1.8, 4.16, 13.93], [-1.8, 0.0, 15.73], [-3.6, 1.04, 15.73], [-3.6, 3.64, 15.73], [-3.6, 2.6, 17.53], [-1.8, 1.56, 17.53], [-1.8, 4.16, 17.53], [-1.8, 0.0, 19.32], [-3.6, 1.04, 19.32], [-3.6, 3.64, 19.32], [-3.6, 2.56, 21.05], [-1.8, 1.59, 21.04], [-1.8, 4.16, 21.14], [-1.8, 4.92, 23.09], [-3.59, 0.86, 22.89], [-3.67, 3.52, 22.93], [-3.52, 2.27, 24.51], [-1.8, 1.15, 24.66], [-1.8, 3.68, 24.73], [-0.0, 2.11, 6.96], [-5.39, 0.98, 6.62], [-5.39, 3.43, 6.68], [-5.39, 4.76, 8.23], [-7.19, 0.75, 8.48], [-0.0, 3.39, 8.51], [-7.19, 2.55, 10.45], [-5.39, 1.6, 10.44], [-5.4, 4.19, 10.29], [-5.39, 0.0, 12.13], [0.0, 1.04, 12.13], [0.0, 3.64, 12.13], [0.0, 2.6, 13.93], [-5.39, 1.56, 13.93], [-5.39, 4.16, 13.93], [-5.39, 0.0, 15.73], [0.0, 1.04, 15.73], [0.0, 3.64, 15.73], [0.0, 2.6, 17.53], [-5.39, 1.56, 17.53], [-5.39, 4.16, 17.53], [-5.39, 0.0, 19.32], [0.0, 1.04, 19.32], [0.0, 3.64, 19.32], [-7.18, 2.56, 21.05], [-5.39, 1.6, 21.04], [-5.4, 4.21, 21.13], [-5.39, 4.98, 23.14], [-0.01, 0.86, 22.9], [-7.12, 3.52, 22.93], [-0.08, 2.27, 24.51], [-5.39, 1.3, 24.66], [-5.39, 3.84, 24.99], [-3.72, 4.38, 44.58], [-7.06, 4.38, 44.58], [-1.8, 3.58, 43.92], [-5.39, 1.3, 43.91], [-7.1, 0.71, 43.59], [-3.69, 0.72, 43.59], [-1.8, 0.65, 43.68], [-5.39, 3.46, 43.47], [-3.31, 2.36, 42.59], [-0.29, 2.36, 42.59], [-3.9, 5.01, 42.02], [-6.9, 5.01, 42.02], [-1.8, 0.97, 41.3], [-5.39, 3.02, 41.11], [-7.18, 3.46, 41.0], [-3.61, 3.46, 41.0], [-1.8, 3.89, 40.91], [-5.4, 0.82, 40.66], [-3.29, 1.94, 39.87], [-0.32, 1.95, 39.87], [-3.91, 4.53, 39.4], [-6.88, 4.53, 39.41], [-1.8, 3.41, 38.58], [-5.41, 1.3, 38.41], [-7.19, 0.86, 38.31], [-3.6, 0.86, 38.31], [-1.78, 0.42, 38.21], [-5.4, 3.52, 38.04], [-3.29, 2.36, 37.18], [-0.33, 2.38, 37.17], [-3.92, 4.98, 36.77], [-6.88, 4.96, 36.76], [-1.8, 0.92, 35.89], [-5.38, 3.02, 35.73], [-7.19, 3.46, 35.63], [-3.6, 3.46, 35.63], [-1.81, 3.9, 35.53], [-5.39, 0.81, 35.36], [-3.27, 1.94, 34.49], [-0.31, 1.96, 34.49], [-3.9, 4.56, 34.08], [-6.86, 4.54, 34.08], [-1.8, 3.41, 33.21], [-5.41, 1.3, 33.05], [-7.19, 0.86, 32.94], [-3.6, 0.86, 32.94], [-1.78, 0.42, 32.84], [-5.4, 3.52, 32.68], [-3.28, 2.4, 31.85], [-0.32, 2.4, 31.84], [-3.89, 4.99, 31.37], [-6.89, 4.98, 31.37], [-1.8, 0.9, 30.6], [-5.39, 3.05, 30.39], [-0.0, 3.46, 30.24], [-3.59, 3.46, 30.24], [-1.8, 3.9, 30.1], [-5.39, 0.8, 29.99], [-3.3, 1.89, 29.26], [-0.29, 1.89, 29.26], [-3.89, 4.5, 28.59], [-6.9, 4.5, 28.59], [-1.8, 3.48, 27.74], [-5.39, 1.14, 27.7], [-0.06, 0.95, 27.74], [-3.53, 0.95, 27.74], [-1.8, 0.43, 27.49], [-5.39, 3.43, 27.12], [-3.44, 2.4, 26.64], [-0.16, 2.4, 26.64]], "relaxed_positions_A": [[-3.6, 2.11, 6.96], [-1.8, 0.98, 6.62], [-1.8, 3.43, 6.68], [-1.8, 4.76, 8.23], [-3.59, 0.75, 8.48], [-3.6, 3.39, 8.51], [-3.59, 2.55, 10.45], [-1.8, 1.6, 10.44], [-1.8, 4.19, 10.29], [-1.8, 0.0, 12.13], [-3.6, 1.04, 12.13], [-3.6, 3.64, 12.13], [-3.6, 2.6, 13.93], [-1.8, 1.56, 13.93], [-1.8, 4.16, 13.93], [-1.8, 0.0, 15.73], [-3.6, 1.04, 15.73], [-3.6, 3.64, 15.73], [-3.6, 2.6, 17.53], [-1.8, 1.56, 17.53], [-1.8, 4.16, 17.53], [-1.8, 0.0, 19.32], [-3.6, 1.04, 19.32], [-3.6, 3.64, 19.32], [-3.6, 2.56, 21.05], [-1.8, 1.58, 21.04], [-1.8, 4.15, 21.15], [-1.8, 4.92, 23.09], [-3.58, 0.88, 22.88], [-3.66, 3.54, 22.93], [-3.52, 2.27, 24.5], [-1.8, 1.14, 24.66], [-1.8, 3.68, 24.74], [-0.0, 2.11, 6.96], [-5.39, 0.98, 6.62], [-5.39, 3.43, 6.68], [-5.39, 4.76, 8.23], [-7.19, 0.75, 8.48], [-0.0, 3.39, 8.51], [-7.19, 2.55, 10.45], [-5.39, 1.6, 10.44], [-5.4, 4.19, 10.29], [-5.39, 0.0, 12.13], [0.0, 1.04, 12.13], [0.0, 3.64, 12.13], [0.0, 2.6, 13.93], [-5.39, 1.56, 13.93], [-5.39, 4.16, 13.93], [-5.39, 0.0, 15.73], [0.0, 1.04, 15.73], [0.0, 3.64, 15.73], [0.0, 2.6, 17.53], [-5.39, 1.56, 17.53], [-5.39, 4.16, 17.53], [-5.39, 0.0, 19.32], [0.0, 1.04, 19.32], [0.0, 3.64, 19.32], [-7.19, 2.56, 21.05], [-5.39, 1.59, 21.06], [-5.39, 4.2, 21.14], [-5.39, 4.99, 23.12], [-0.01, 0.88, 22.88], [-7.12, 3.54, 22.93], [-0.08, 2.27, 24.5], [-5.39, 1.31, 24.64], [-5.39, 3.86, 24.98], [-3.73, 4.36, 44.63], [-7.07, 4.36, 44.63], [-1.8, 3.56, 43.97], [-5.4, 1.28, 43.96], [-7.1, 0.7, 43.64], [-3.69, 0.7, 43.64], [-1.8, 0.63, 43.74], [-5.4, 3.45, 43.53], [-3.31, 2.34, 42.65], [-0.29, 2.34, 42.65], [-3.9, 5.0, 42.07], [-6.9, 5.0, 42.07], [-1.8, 0.96, 41.35], [-5.4, 3.01, 41.16], [-7.18, 3.44, 41.05], [-3.61, 3.44, 41.05], [-1.8, 3.87, 40.96], [-5.4, 0.81, 40.72], [-3.29, 1.93, 39.92], [-0.32, 1.93, 39.92], [-3.91, 4.52, 39.46], [-6.88, 4.51, 39.46], [-1.8, 3.39, 38.63], [-5.41, 1.28, 38.47], [-7.19, 0.85, 38.37], [-3.6, 0.85, 38.37], [-1.78, 0.41, 38.26], [-5.4, 3.5, 38.1], [-3.29, 2.35, 37.23], [-0.33, 2.37, 37.23], [-3.93, 4.97, 36.82], [-6.88, 4.94, 36.82], [-1.8, 0.9, 35.95], [-5.38, 3.01, 35.78], [-7.19, 3.45, 35.68], [-3.6, 3.45, 35.68], [-1.81, 3.88, 35.58], [-5.39, 0.79, 35.42], [-3.27, 1.93, 34.54], [-0.31, 1.95, 34.55], [-3.9, 4.55, 34.13], [-6.86, 4.53, 34.14], [-1.8, 3.39, 33.26], [-5.41, 1.28, 33.1], [-7.19, 0.85, 33.0], [-3.6, 0.85, 33.0], [-1.78, 0.41, 32.9], [-5.4, 3.5, 32.73], [-3.3, 2.35, 31.88], [-0.3, 2.35, 31.87], [-3.88, 4.95, 31.43], [-6.9, 4.95, 31.43], [-1.8, 0.89, 30.62], [-5.39, 3.06, 30.4], [-0.0, 3.45, 30.29], [-3.59, 3.45, 30.29], [-1.8, 3.85, 30.18], [-5.39, 0.78, 30.03], [-3.32, 1.92, 29.26], [-0.28, 1.92, 29.25], [-3.87, 4.52, 28.65], [-6.92, 4.52, 28.65], [-1.8, 3.45, 27.78], [-5.39, 1.09, 27.68], [-0.06, 0.94, 27.76], [-3.53, 0.94, 27.76], [-1.8, 0.44, 27.53], [-5.39, 3.44, 27.13], [-3.45, 2.38, 26.64], [-0.15, 2.38, 26.64]], "largest_force_eV_per_A": 0.033}, "notes_on_the_results": {"warnings": ["In the slab of GdAlO₃, the elements' potentials have shifted from the bulk's by amounts that differ by 0.33 eV, and their mean places its edges."]}, "run_times": ["structure search with the learned potential PET-MAD and D3 (136 atoms): 344 s on 16 vCPUs (AMD EPYC).", "r²SCAN+rVV10 potentials and edges of a bulk crystal in our DFT code (6 atoms): 4 s on 16 vCPUs (AMD EPYC).", "HSE06 band edges of a bulk crystal in our DFT code (6 atoms): 6 s on 16 vCPUs (AMD EPYC).", "r²SCAN+rVV10 potentials and edges of a bulk crystal in our DFT code (20 atoms): 5 s on 16 vCPUs (AMD EPYC).", "HSE06 band edges of a bulk crystal in our DFT code (20 atoms): 28 s on 16 vCPUs (AMD EPYC).", "r²SCAN+rVV10 relaxation of a slab in our DFT code, 2 runs (70 to 136 atoms): 181 to 673 s each on 16 vCPUs (Intel Xeon).", "r²SCAN+rVV10 single point of a slab in our DFT code, 2 runs (70 to 136 atoms): 37 to 316 s each on 16 vCPUs (AMD EPYC).", "r²SCAN+rVV10 relaxation of a slab in our DFT code (66 atoms): 87 s on 16 vCPUs (Intel Xeon).", "r²SCAN+rVV10 single point of a slab in our DFT code (66 atoms): 30 s on 16 vCPUs (AMD EPYC)."]}